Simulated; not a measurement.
{"material": "Pm-3m MgAg(100) on P2₁/c La₂SiO₅(100)", "family": "metals on semiconductors and insulators", "design": {"substrate": "La2SiO5", "film": "MgAg", "fit": 1}, "method": "One abrupt interface between two stoichiometric slabs in vacuum, at 0 K, with the film strained to the substrate. Indices are on the axes of each space group's standard setting. Each crystal was relaxed beforehand in r²SCAN+rVV10 in VASP. The learned potential PET-MAD ranked its faces and endings, and with D3 chose the arrangement, and but for magnetic metals and some other magnets set the film's thinning and inner displacements and each slab's far face, which DFT holds as they are. r²SCAN+rVV10 in our DFT code (PAW, 480 eV, dipole correction) relaxed up to 6 Å on each side of the interface, and the same atoms of each slab alone, for up to three pairs of endings. The values are those of the pair with the highest work of separation less the cost of its two cuts, which is the potential's less what the bare slabs gain in DFT. Band edges are those of the unstrained bulk crystals in HSE06, plus any spin–orbit shift from r²SCAN in VASP, lined up by the atoms' potentials in each slab's middle, and followed to the interface along any field there.", "check_against_measurements": {"summary": "The barriers were compared with published measurements on 249 pairs, whatever face was measured and with a pair's two barriers related by its measured gap, and were 0.45 eV off for electrons and 0.53 for holes (root mean square), with the largest misses on wide gaps. Their differences between two substrates under one metal beat predicting none, though for electrons only narrowly without the gaps of over 5 eV, but those between two metals on one substrate didn't: they were 0.44 eV off against 0.38, though 70% of those measured at 0.2 eV or more had the right sign. The works were compared with those of 62 pairs, mostly from liquid drops on ceramics or glass and then raised by 28% (the median by which the solid metals' calculated surface energies exceed their liquids' measured surface tensions), and were 0.76 J/m² too high on average, most of all on nitrides, SiC and diamond, and their differences were worse than predicting none (1.04 against 0.54 J/m²). The dipole is unchecked. Where two metals' barriers were calculated to differ by 0.65 eV or more, the measured difference was typically a third of that, so a ranking of metals is the calculation's, and may not hold in real contacts. The 25 electron barriers that were calculated at 0.6 eV or less, with 1.5 eV or more for holes, were 0.5 eV too low on average. About a fifth of the library was added after this comparison: most of its magnets, ordered alloys and semimetals, every crystal of over 24 atoms, and those with Pr, Nd or a noble gas. Eleven electron barriers with those metals, seven of them Cr's, were then 0.77 eV off, or 0.43 without Cr on BN, which was 2.2 eV too low. Three more were stopped unfinished.", "properties": {"electron barrier": {"bar": "missed, with an error in a change of substrate of 0.63 eV, against a bar of 0.40 and 1.31 for predicting no change", "least_change_taken_as_resolved": "0.65 eV"}, "hole barrier": {"bar": "missed, with an error in a change of substrate of 0.80 eV, against a bar of 0.40 and 1.71 for predicting no change", "least_change_taken_as_resolved": "0.8 eV"}}, "failed": {"a barrier's change between two metals on one substrate": "an error of 0.44 eV, against a bar of 0.40 and 0.38 for predicting no change", "work of separation": "an error in a change of 1.04 J/m², against a bar of 0.45 and 0.54 for predicting no change"}}, "warnings": ["Only those faces of La₂SiO₅ that have small cells were tried, so it may have one of lower energy.", "Nothing tests how far the two crystals would react in time, or whether this interface could be grown. Other faces, endings or oxygen contents can give very different values."], "caution": "Some of these results are doubtful; see the notes after them.", "substrate": {"formula": "La2SiO5", "space_group": "P2_1/c", "lattice_lengths_A": [9.279, 7.502, 7.012], "face": "(100)", "cells_in_the_ending": 1, "outer_planes_before_relaxing": "La₂O₂, O₂ at 0.4 Å, Si₂O₂ at 1.0 Å, O₄ at 2.6 Å", "on_the_relaxed_bare_face": "each element's outermost atom lies at a depth of 0.0 Å for O, 0.1 Å for La and 0.6 Å for Si", "hse06_gap_eV": 6.24, "r2scan_rvv10_gap_without_spin_orbit_coupling_eV": 5.07, "spin_orbit_coupling_included": true, "bare_ionisation_energy_eV": 6.04, "bare_electron_affinity_eV": -0.2}, "film": {"formula": "MgAg", "space_group": "Pm-3m", "lattice_lengths_A": [3.286, 3.286, 3.286], "face": "(100)", "cells_in_the_ending": 1, "outer_planes_before_relaxing": "Mg, Ag at 1.6 Å", "on_the_relaxed_bare_face": "each element's outermost atom lies at a depth of 0.0 Å for Mg and 1.5 Å for Ag", "note": "The lattice lengths are the unstrained crystal's, and the bare levels the strained film's.", "bare_work_function_eV": 3.49}, "fit": "5 cells of MgAg(100) on 1 of La₂SiO₅(100), with [02-1] along [001], in 52.6 Å² and 136 atoms; the film is strained by +2.1% and −4.6% in the plane and +2.4% along its normal", "values": {"electron_barrier_eV": 1.43, "hole_barrier_eV": 4.81, "work_of_separation_J_per_m2": 0.92, "shortest_distance_across_A": 2.02, "interface_dipole_eV": 2.26}, "standard_errors": {}, "definitions": {"electron_barrier_eV": "The substrate's conduction edge less the Fermi level.", "hole_barrier_eV": "The Fermi level less the substrate's valence edge.", "work_of_separation_J_per_m2": "The energy to part the interface into two relaxed slabs, with the film still strained.", "shortest_distance_across_A": "The shortest distance between an atom of the substrate and one of the film.", "interface_dipole_eV": "How far joining raises the film's levels against the substrate's, from where a common vacuum level puts them."}, "search": ["the learned potential PET-MAD, with D3's dispersion, relaxed 32 placings of 2 pairs of endings, and has a work of separation of 1.16 J/m² for this one", "La₂SiO₅ ends, before relaxing and in one cell of its face, in La₂O₂, O₂ at 0.4 Å, Si₂O₂ at 1.0 Å, O₄ at 2.6 Å", "MgAg ends, before relaxing and in one cell of its face, in Mg, Ag at 1.6 Å"], "other_endings": ["in the same DFT with MgAg ending in Ag, Mg at 1.6 Å, which ranks 0.09 J/m² behind: electron barrier 2.83 eV, hole barrier 3.42 eV, dipole +1.57 eV and work of separation 0.85 J/m², with a bare work function of 4.20 eV for MgAg and Ag–O nearest across (its joined cell's furthest atom, of Ag, moved 0.44 Å)"], "bonding": "shortest distance across 2.02 Å (Mg–O, the film's atom first); contacts within 1.17 times their covalent radii and 0.7 Å of both atoms' shortest: Mg–O 5.7 per nm² at 2.02–2.19 Å, Mg–La 7.6 per nm² at 3.45–3.79 Å, Ag–La 1.9 per nm² at 3.89 Å", "structure": {"cell_A": [[7.012, 0.0, 0.0], [0.0, 7.502, 0.0], [0.0, 0.0, 51.2]], "symbols": "O O La La O O Si Si O O O O O O La La La La O O O O O O Si Si O O La La O O O O La La O O Si Si O O O O O O La La La La O O O O O O Si Si O O La La O O O O La La O O Si Si O O O O O O La La La La O O O O O O Si Si O O La La O O Ag Mg Ag Mg Ag Mg Ag Mg Ag Mg Ag Mg Ag Mg Ag Mg Ag Mg Ag Mg Ag Mg Ag Mg Ag Mg Ag Mg Ag Mg Ag Mg Ag Mg Ag Mg Ag Mg Ag Mg", "substrate_atoms": 96, "positions_from_the_learned_potential_A": [[3.19, 2.06, 6.55], [6.69, 1.68, 6.56], [3.08, 4.42, 6.52], [6.58, 6.83, 6.52], [5.38, 4.18, 6.51], [1.88, 7.06, 6.5], [3.0, 0.57, 7.14], [6.5, 3.17, 7.14], [0.81, 4.18, 7.17], [4.32, 7.07, 7.17], [2.75, 0.82, 8.78], [6.26, 2.93, 8.78], [3.13, 4.63, 8.78], [6.64, 6.61, 8.77], [0.79, 4.69, 9.66], [4.3, 6.56, 9.66], [4.02, 2.74, 9.91], [0.52, 1.01, 9.9], [1.76, 2.82, 10.79], [5.26, 0.93, 10.79], [2.02, 6.49, 10.86], [5.53, 4.76, 10.86], [4.12, 3.22, 12.37], [0.61, 0.53, 12.37], [1.83, 6.92, 12.42], [5.33, 4.34, 12.42], [6.6, 3.47, 13.0], [3.09, 0.28, 13.0], [1.92, 2.6, 13.21], [5.43, 1.15, 13.21], [1.59, 5.65, 13.37], [5.09, 5.61, 13.37], [0.29, 1.86, 15.0], [3.79, 1.89, 15.0], [6.96, 4.91, 15.16], [3.46, 6.35, 15.16], [2.29, 4.03, 15.38], [5.79, 7.22, 15.38], [0.05, 0.58, 15.96], [3.55, 3.17, 15.96], [4.77, 4.28, 16.01], [1.26, 6.97, 16.01], [6.86, 0.99, 17.54], [3.36, 2.76, 17.54], [0.12, 4.7, 17.59], [3.62, 6.55, 17.59], [4.86, 4.69, 18.48], [1.36, 6.57, 18.48], [1.06, 2.82, 18.69], [4.57, 0.94, 18.69], [5.81, 2.8, 19.58], [2.3, 0.95, 19.58], [6.07, 6.51, 19.64], [2.57, 4.74, 19.64], [1.16, 3.22, 21.16], [4.66, 0.53, 21.16], [5.88, 6.92, 21.21], [2.37, 4.34, 21.21], [3.64, 3.47, 21.79], [0.13, 0.28, 21.79], [5.97, 2.6, 22.01], [2.47, 1.15, 22.01], [5.64, 5.65, 22.17], [2.13, 5.61, 22.17], [4.34, 1.86, 23.8], [0.83, 1.89, 23.8], [4.0, 4.91, 23.96], [0.5, 6.35, 23.96], [6.34, 4.03, 24.18], [2.83, 7.22, 24.18], [4.1, 0.58, 24.75], [0.59, 3.17, 24.75], [1.8, 4.28, 24.8], [5.31, 6.97, 24.8], [3.93, 0.99, 26.34], [0.39, 2.76, 26.33], [4.18, 4.69, 26.42], [0.62, 6.52, 26.4], [1.88, 4.7, 27.25], [5.39, 6.54, 27.27], [5.15, 2.85, 27.5], [1.63, 0.89, 27.43], [2.79, 2.79, 28.34], [6.38, 0.96, 28.32], [3.07, 6.51, 28.46], [6.73, 4.72, 28.63], [5.13, 3.3, 30.03], [1.65, 0.46, 30.04], [2.95, 6.91, 30.06], [6.39, 4.38, 30.21], [0.49, 3.37, 30.95], [4.13, 0.49, 30.39], [2.87, 2.75, 30.61], [6.39, 0.91, 30.62], [2.86, 5.55, 30.94], [6.18, 5.77, 31.03], [5.29, 4.1, 44.7], [5.99, 6.35, 43.1], [5.29, 4.1, 41.4], [5.99, 6.35, 39.74], [5.29, 4.1, 38.06], [6.02, 6.33, 36.44], [5.21, 4.18, 34.64], [6.09, 6.16, 33.0], [6.69, 1.1, 44.7], [0.38, 3.35, 43.1], [6.69, 1.1, 41.4], [0.38, 3.35, 39.74], [6.69, 1.1, 38.06], [0.35, 3.31, 36.34], [6.66, 0.96, 34.65], [0.28, 3.3, 33.02], [2.48, 2.6, 44.7], [3.18, 4.85, 43.1], [2.48, 2.6, 41.4], [3.19, 4.85, 39.74], [2.48, 2.6, 38.06], [3.18, 4.86, 36.45], [2.47, 2.96, 34.5], [3.09, 5.23, 32.88], [3.88, 7.1, 44.7], [4.58, 1.85, 43.1], [3.88, 7.1, 41.4], [4.59, 1.85, 39.74], [3.89, 7.1, 38.06], [4.56, 1.87, 36.39], [3.99, 6.99, 34.75], [4.55, 1.81, 33.39], [1.08, 5.6, 44.7], [1.78, 0.35, 43.1], [1.08, 5.6, 41.4], [1.78, 0.35, 39.74], [1.08, 5.6, 38.06], [1.81, 0.38, 36.4], [1.09, 5.59, 34.72], [1.86, 0.49, 33.37]], "relaxed_positions_A": [[3.19, 2.06, 6.55], [6.69, 1.68, 6.56], [3.08, 4.42, 6.52], [6.58, 6.83, 6.52], [5.38, 4.18, 6.51], [1.88, 7.06, 6.5], [3.0, 0.57, 7.14], [6.5, 3.17, 7.14], [0.81, 4.18, 7.17], [4.32, 7.07, 7.17], [2.75, 0.82, 8.78], [6.26, 2.93, 8.78], [3.13, 4.63, 8.78], [6.64, 6.61, 8.77], [0.79, 4.69, 9.66], [4.3, 6.56, 9.66], [4.02, 2.74, 9.91], [0.52, 1.01, 9.9], [1.76, 2.82, 10.79], [5.26, 0.93, 10.79], [2.02, 6.49, 10.86], [5.53, 4.76, 10.86], [4.12, 3.22, 12.37], [0.61, 0.53, 12.37], [1.83, 6.92, 12.42], [5.33, 4.34, 12.42], [6.6, 3.47, 13.0], [3.09, 0.28, 13.0], [1.92, 2.6, 13.21], [5.43, 1.15, 13.21], [1.59, 5.65, 13.37], [5.09, 5.61, 13.37], [0.29, 1.86, 15.0], [3.79, 1.89, 15.0], [6.96, 4.91, 15.16], [3.46, 6.35, 15.16], [2.29, 4.03, 15.38], [5.79, 7.22, 15.38], [0.05, 0.58, 15.96], [3.55, 3.17, 15.96], [4.77, 4.28, 16.01], [1.26, 6.97, 16.01], [6.86, 0.99, 17.54], [3.36, 2.76, 17.54], [0.12, 4.7, 17.59], [3.62, 6.55, 17.59], [4.86, 4.69, 18.48], [1.36, 6.57, 18.48], [1.06, 2.82, 18.69], [4.57, 0.94, 18.69], [5.81, 2.8, 19.58], [2.3, 0.95, 19.58], [6.07, 6.51, 19.64], [2.57, 4.74, 19.64], [1.16, 3.22, 21.16], [4.66, 0.53, 21.16], [5.88, 6.92, 21.21], [2.37, 4.34, 21.21], [3.64, 3.47, 21.79], [0.13, 0.28, 21.79], [5.97, 2.6, 22.01], [2.47, 1.15, 22.01], [5.64, 5.65, 22.17], [2.13, 5.61, 22.17], [4.34, 1.86, 23.8], [0.83, 1.89, 23.8], [4.0, 4.91, 23.96], [0.5, 6.35, 23.96], [6.34, 4.03, 24.18], [2.83, 7.22, 24.18], [4.1, 0.58, 24.75], [0.59, 3.17, 24.75], [1.8, 4.28, 24.8], [5.31, 6.97, 24.8], [3.92, 1.0, 26.33], [0.39, 2.77, 26.33], [4.2, 4.69, 26.39], [0.63, 6.54, 26.38], [1.88, 4.7, 27.26], [5.39, 6.54, 27.28], [5.14, 2.84, 27.54], [1.63, 0.9, 27.47], [2.79, 2.82, 28.35], [6.38, 0.95, 28.31], [3.09, 6.49, 28.42], [6.73, 4.74, 28.6], [5.14, 3.33, 29.98], [1.65, 0.44, 30.0], [2.96, 6.91, 30.03], [6.4, 4.39, 30.19], [0.49, 3.38, 30.92], [4.14, 0.49, 30.34], [2.89, 2.81, 30.66], [6.4, 0.87, 30.65], [2.87, 5.55, 30.9], [6.19, 5.79, 31.0], [5.26, 4.07, 44.76], [5.96, 6.32, 43.16], [5.26, 4.07, 41.46], [5.96, 6.32, 39.81], [5.26, 4.07, 38.12], [6.0, 6.28, 36.51], [5.17, 4.2, 34.68], [6.07, 6.12, 33.03], [6.66, 1.07, 44.76], [0.35, 3.32, 43.16], [6.66, 1.07, 41.46], [0.35, 3.32, 39.81], [6.66, 1.07, 38.12], [0.33, 3.27, 36.36], [6.63, 0.87, 34.78], [0.26, 3.28, 33.09], [2.45, 2.57, 44.76], [3.16, 4.82, 43.16], [2.46, 2.57, 41.46], [3.16, 4.82, 39.81], [2.46, 2.57, 38.12], [3.15, 4.84, 36.51], [2.49, 3.01, 34.52], [3.02, 5.32, 32.91], [3.86, 7.08, 44.76], [4.56, 1.82, 43.16], [3.86, 7.08, 41.46], [4.56, 1.82, 39.81], [3.86, 7.07, 38.12], [4.52, 1.86, 36.46], [3.98, 6.96, 34.82], [4.57, 1.78, 33.5], [1.05, 5.57, 44.76], [1.75, 0.32, 43.16], [1.05, 5.58, 41.46], [1.76, 0.32, 39.81], [1.06, 5.57, 38.12], [1.79, 0.35, 36.48], [1.05, 5.58, 34.78], [1.85, 0.54, 33.5]], "largest_force_eV_per_A": 0.01}, "notes_on_the_results": {"known_limit": "Against measurements of liquid metals on crystals with a gap, this method's works of separation did worse than predicting no change. They are those of ideal, clean faces, and can be many times the measured ones, above all on diamond, SiC and nitrides. "}, "run_times": ["structure search with the learned potential PET-MAD and D3 (136 atoms): 254 s on 16 vCPUs (Intel Xeon).", "r²SCAN+rVV10 potentials and edges of a bulk crystal in our DFT code (32 atoms): 19 s on 16 vCPUs (Intel Xeon).", "HSE06 band edges of a bulk crystal in our DFT code (32 atoms): 12 s on 60 vCPUs (AMD EPYC).", "r²SCAN+rVV10 relaxation of a slab in our DFT code (136 atoms): 727 s on 16 vCPUs (AMD EPYC).", "r²SCAN+rVV10 single point of a slab in our DFT code, 5 runs (40 to 136 atoms): 29 to 401 s each on 16 vCPUs (AMD EPYC).", "r²SCAN+rVV10 relaxation of a slab in our DFT code, 4 runs (40 to 136 atoms): 32 to 253 s each on 16 vCPUs (AMD EPYC, Intel Xeon)."]}